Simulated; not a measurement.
{"formula": "Fr2H2Se", "space_group": "C2/c", "property": "band gap", "method": {"name": "HSE06, without phonons or spin–orbit coupling, but for the values that name the coupling", "program": "dft", "known_error": "In our tests on 150 semiconductors to which it gave 1 to 4 eV, HSE06 missed the measured gap by 0.3 eV on average, and was up to about 1 eV too narrow in ionic ones."}, "notes": ["HSE06's band edges were sought on its k-mesh, at points where the ground state's bands lie at or near their edges, and where its own levels pointed to a narrower gap. So a place that symmetry doesn't fix is usually taken from those bands, and is only rough.", "The change that spin–orbit coupling makes to the gap is from HSE06 made self-consistent with it.", "Coordinates of k are in the reciprocal axes of the conventional cell.", "The remaining notes are on the crystal's structure and ground state.", "Nearly all the compounds of Fr from which the hull is built are copies of like elements' compounds, so a missing competing phase is likelier than usual."], "structure": {"cell": {"a": 10.511, "b": 5.973, "c": 10.419, "beta": 110.67}, "sites": [["Fr", "8f", 0.126, 0.2376, 0.1263], ["H", "8f", 0.225, 0.2945, 0.4816], ["Se", "4e", 0, 0.7317, 0.25]], "relaxed_in": "r²SCAN+rVV10", "starting_structure": "a guess, made by putting other elements into another crystal's structure, with its cell estimated from like compounds, by learned potentials and a fit to DFT's volumes"}, "values": {"band_gap_eV": 3.2, "gap_type": "indirect", "valence_top_at": "zone-boundary point k = (0.5, 0.5, −0.5)", "conduction_bottom_at": "near k = (0.21, 0.22, 0.2)", "least_direct_gap_eV": 3.52, "least_direct_gap_at": "near k = (0.23, 0.25, 0.14)", "band_gap_with_spin_orbit_eV": 3.18, "least_direct_gap_with_spin_orbit_eV": 3.42}, "ground_state": {"method": "r²SCAN+rVV10", "program": "dft", "energy_above_hull_meV_per_atom": 0, "band_gap_eV": 2.72, "band_gap_with_spin_orbit_eV": 2.71, "magnetic_order": "none"}, "run_times": {"this_property": ["HSE06 single point with band energies, 2 runs (10 atoms, bands at 3 k-points): 16 s (15 k-points) and 27 s (32 k-points) on 16 vCPUs (Intel Xeon).", "HSE06+SOC single point with band energies (10 atoms, 15 k-points, bands at 3 k-points): 20 min on 32 vCPUs (Intel Xeon).", "Together these used 11 vCPU-hours."]}}